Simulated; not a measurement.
{"formula": "AuGaCr4S8", "space_group": "F-43m", "property": "orbital make-up of the electronic states", "method": {"name": "r²SCAN, with Löwdin's projections of the states", "program": "our DFT code", "known_error": "In our tests on 61 crystals, our DFT code and VASP agreed within 0.05 eV on a centre and 1 point on a share nine times in ten, but another choice of orbitals often changes a share by 10 to 60% of itself, and typically moves a centre by 0.1 eV, or by 0.3 for an early metal's d and 0.7 for a metal's p."}, "notes": ["Our DFT code projects the states on free atoms' orbitals, made orthogonal by Löwdin's method, and our own script averages over energy, so counts and shares are approximate.", "A shell's centre is the mean energy of the middle 80% of its filled states, over all its element's atoms, and its marks are the means around their 10% and 90% points. Its count includes its share of the bonds, so a formally empty shell has one too.", "Energies are from the valence-band top, and states are counted down to −12 eV, or −17 for Ga 4s, Ga 4p, Cr 3d and S 3p. A shell may have gaps between its marks, so its centre is a mean and needn't be a level. Weight in a distant band can pull a mark far out, and the centre too.", "The shares of the highest filled and the lowest empty state are means over any states that are degenerate with them. Those within 0.3 eV can differ, since a flatter band nearby can outweigh that state.", "The rest of the states lies in shells that aren't named, such as most elements' outer s, or in no orbital, as between the atoms. Most metals' empty p shells aren't projected on, so their neighbours' counts and shares take in part of that weight.", "These states are calculated without spin–orbit coupling, which would split Au 5d.", "The remaining notes are on the crystal's structure and ground state.", "r²SCAN can choose the wrong magnetic order, or give one to a crystal that really has none."], "caution": "The crystal's structure or ground state is in some doubt; see the notes after the results.", "values": {"filled_shells": {"Au 5d": {"electrons_per_atom": 9.5, "centre_eV": -3.34, "lower_mark_eV": -5.2, "upper_mark_eV": -0.8}, "Ga 4s": {"electrons_per_atom": 1.0, "centre_eV": -8.28, "lower_mark_eV": -13.9, "upper_mark_eV": -4.3}, "Ga 4p": {"electrons_per_atom": 1.6, "centre_eV": null, "lower_mark_eV": null, "upper_mark_eV": -2.2}, "Cr 3d": {"electrons_per_atom": 4.7, "centre_eV": -2.26, "lower_mark_eV": -5.5, "upper_mark_eV": -0.8}, "S 3p": {"electrons_per_atom": 4.7, "centre_eV": -3.39, "lower_mark_eV": -5.7, "upper_mark_eV": -1.0}}, "shares_within_0.3_eV_of_the_valence_band_top_percent": {"S 3p": 54, "Cr 3d": 22, "Au 5d": 18, "the rest": 6}, "shares_within_0.3_eV_of_the_conduction_band_bottom_percent": {"Cr 3d": 53, "Ga 4s": 16, "S 3p": 15, "Ga 4p": 1, "Au 5d": 1, "the rest": 13}, "shares_of_the_highest_filled_state_percent": {"S 3p": 63, "Au 5d": 17, "Cr 3d": 14, "the rest": 6}, "shares_of_the_lowest_empty_state_percent": {"Cr 3d": 52, "Ga 4s": 19, "S 3p": 14, "Au 5d": 1, "the rest": 14}}, "structure": {"cell": {"a": 10.072}, "sites": [["Au", "4a", 0, 0, 0], ["Ga", "4c", 0.25, 0.25, 0.25], ["Cr", "16e", 0.6279, 0.6279, 0.6279], ["S", "16e", 0.3829, 0.3829, 0.3829], ["S", "16e", 0.8615, 0.8615, 0.8615]], "relaxed_in": "r²SCAN", "starting_structure": "a guess, made by putting other elements into another crystal's structure, and relaxing or resizing it with learned potentials"}, "ground_state": {"method": "r²SCAN", "program": "our DFT code", "energy_above_hull_meV_per_atom": 7, "magnetic_order": "antiferromagnetic"}, "notes_on_the_results": {"notes": ["Part of Ga 4p lies far down, among the s bands, which pull its lower mark down to −13.3 eV, and can pull its centre too, which comes out at −6.95 eV, so neither is given as a value.", "The remaining notes are on the crystal's structure and ground state.", "In its magnetic order, a distortion strains the crystal by up to 0.3%, which is averaged out in the structure that is given.", "Without a U, the gap in r²SCAN of a compound with moments on an open d shell can be several times too narrow."]}, "run_times": {"this_property": ["Our DFT code, r²SCAN single point with density of states (28 atoms, 48 k-points, 384-point k-mesh for the density of states, spin-polarised): 2.9 min on 16 vCPUs (AMD EPYC)."]}}